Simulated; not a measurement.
{"film": "amorphous In–Ga–Zn oxide (In:Ga:Zn = 2:3:1)", "defect": "an added N₂ molecule", "series": "N₂ molecules in amorphous In–Ga–Zn oxide (In:Ga:Zn = 2:3:1), from site to site", "method": "Plane-wave PAW DFT in our DFT code, at the one k-point (¼, ¼, ¼) and at the film's own fixed lattice. r²SCAN found the structures, with the middle of a smooth cutoff at 330 eV in the searches and then at 540 eV. HSE06, DD-PBE0 and HISS are single points at those structures, at 510 eV. DD-PBE0 has 1/ε∞ = 0.282 of exact exchange, by the film's calculated ε∞, and HISS is a double range-separated hybrid. An even number of electrons was relaxed without spin, and then tested for a lower magnetic state in r²SCAN, but not in the hybrids. \"HSE06, relaxed\" is no single point, but has each structure converged again in HSE06. At each charge DFT relaxed starting structures about the site. Where a first round of those gave a form of the wanted sort, with an even number of electrons, a learned potential proposed more. The lowest form of that sort was taken, which needn't be the lowest in the cell. Where hops were searched, it then settled, step by step, into any lower minimum that it reaches with its charge kept, either over less than 0.2 eV or, if that minimum is no hop away, by a way no higher than its lowest hop. The film wasn't annealed about it. Only whole, neutral N₂ was searched. The first starts lay within about 3.5 Å of the chosen O, and were followed wherever they relaxed to. No dispersion correction was added, which would lower a molecule's energy in the film. Its turning and rattling are treated as harmonic vibrations, which is crude in a wide void. A formation energy counts from the free molecule at rest. The edges are from a 2×2×2 mesh through Γ. Electrons that spread over more than a quarter of the atoms are the band's, and give no value. Atoms' charges and spins, lengths and harmonic wavenumbers are r²SCAN's, the last with all but the defect's own atoms held. A free energy adds the ideal gases, those atoms' modes and an O₂'s spin states, less the chosen O's three modes for each O of the film that those atoms include or replace, and no other change in the film's vibrations or edges. To see whether the glass itself had relaxed, each of r²SCAN's forms was undone and relaxed, which can miss a gain. A form one hop away wasn't, and may include one. It's the end of a hop that was recorded, and others may end lower. In, Ga and Zn count as bonded to O, F or N within 2.65, 2.35 and 2.5 Å, and to Cl within 0.35 more. Two anions are bonded within 2.1 Å, or 2.3 with Cl. A metal's count of O leaves out an added O₂. Its bond to O is broken or made if it passes that length by 0.15 Å on both sides. Coordinates are in Å from the middle of the defect's anions, or from the O that has most of a lone hole, as are a form's distances to the chosen site and to other forms. The film's change leaves out any atom that is added or taken out, with its bonds.", "film's_making": "The film is modelled by 8 cubic, periodic and stoichiometric cells of 174 atoms, with no surface and no hydrogen of their own. A learned potential cooled each from a melt, at 10 K/ps from 1,900 to 700 K, at no pressure. r²SCAN relaxed the cells to zero pressure, though a cube keeps a shear stress of about 1 GPa, and aged them: it put a vacancy (neutral, and +2) or a proton at each O, or a hydride beside each metal atom, relaxed, undid that and relaxed again, and kept any form that was over 0.04 eV lower with no O–O or metal–metal bond. A wider search can still find lower ones. A sputtered or ALD film isn't made so, and its structure may differ.", "known_errors": "At 30 sites of ten such defects in three compositions, r²SCAN's search was repeated with up to twice the starts and other random shakes. Of their 55 forms, 51 kept their energy within 0.05 eV. The other four differed by 0.3 to 0.5 eV (20 to 35% of r²SCAN's mean gap), two each way, so a search can miss a lower form. In cells four times as large, relaxed again in r²SCAN at the lower cutoff and with no new search, 55 formation energies moved by 0.13 eV, and 39 levels by 0.12 (root mean squares; both about 9% of that gap). Those of charged added O, of two holes and of two trapped electrons moved by up to 0.5. At the same structures, 16 r²SCAN levels differed in VASP by 0.04 eV, and 47 formation energies by 0.08 (root mean squares; 3 and 6% of that gap).", "lab_check": "No energy or level of this defect in an amorphous film was compared with a measurement, so those and their trends with composition are unchecked.", "cell": {"atoms": "In24 Ga36 Zn12 O102", "side_Å": 12.92, "film's_density_g/cm³": 5.81}, "site": "cell 8, site 99, an O that was chosen beside its cell's widest void", "cell's_gap_eV": {"r²SCAN": 1.4, "HSE06": 2.5, "DD-PBE0": 3.52, "HISS": 3.47, "HSE06, relaxed": 2.58}, "charges": [{"charge": "0", "starting_structures": "27", "it_is": "an N₂ molecule", "bonds": ["N–N at 1.093 Å"], "its_anions": [{"atom": "N", "its_metals_(and_how_many_O_each_has)": "none", "Bader_charge_e": -0.04}, {"atom": "N", "its_metals_(and_how_many_O_each_has)": "none", "Bader_charge_e": -0.05}], "from_the_chosen_site_Å": 2.79, "film's_change": {"furthest_move": "O by 0.61 Å", "move_over_0.5_Å": "1 O", "bonds_made": "1 Ga–O"}, "atoms_within_3.5_Å_xyz": "N -0.04 0.33 -0.44; N 0.04 -0.33 0.44; O 1.99 0.42 1.87; O 0.46 -2.67 -0.56; O -2.32 -1.43 0.64; Ga -0.84 -2.68 0.66; Ga 1.97 1.99 0.91; O 0.24 2.72 1.13; Ga 0.97 1.70 -2.22; O 2.25 1.74 -0.92; Ga -2.94 -0.14 -0.65; O -2.79 1.56 -0.12; O 0.68 0.09 -3.15; O -0.83 2.21 -2.27; O -2.32 -0.81 -2.21; O -0.89 0.38 3.22; In 0.88 -0.81 3.17", "its_own_atoms'_wavenumbers_cm⁻¹": [2397, 296, 222, 212, 174, 152], "formation_energy_eV": {"r²SCAN": 0.97, "HSE06": 1.41, "DD-PBE0": 1.39, "HISS": 1.37, "HSE06, relaxed": 1.43}, "to_add_for_a_free_energy_eV": {"against": "1 bar of N₂", "100 °C": 0.62}}], "note_on_the_runs": "A run of rough relaxations has up to four, with the time of all and the steps of the longest.", "run_times": ["rough r²SCAN relaxations of a search, in our DFT code, 9 runs (174 to 176 atoms): 93 to 1,501 s each on 4 vCPUs (AMD EPYC, Intel Xeon).", "relaxations with a learned potential, and not DFT (176 atoms): 8 s on one shared H100.", "r²SCAN relaxation and single point, in our DFT code, 2 runs (174 to 176 atoms): 234 to 622 s each on 8 vCPUs (AMD EPYC, Intel Xeon).", "single points in HSE06, DD-PBE0, HISS, with the search for lower states, in our DFT code, 2 runs (174 to 176 atoms): 42 to 46 s each on one H100.", "HSE06 relaxation and single point, in our DFT code, 2 runs (174 to 176 atoms): 24 s each on one H100.", "r²SCAN force constants by finite differences, in our DFT code, 2 runs (174 to 176 atoms): 201 to 1,255 s each on 8 vCPUs (AMD EPYC, Intel Xeon).", "the molecule N₂ in each method, with its modes, in our DFT code (2 atoms): 356 s on 8 vCPUs (Intel Xeon).", "single points in r²SCAN, HSE06, DD-PBE0, HISS, with the search for lower states, in our DFT code (174 atoms): 132 s on one H100.", "single points in HSE06, with the search for lower states, in our DFT code (174 atoms): 39 s on one H100."]}